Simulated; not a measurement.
{"formula": "Rh6Zn5Si", "space_group": "Immm", "property": "plasma frequency and Fermi velocity", "method": {"name": "r²SCAN", "program": "The DFT code and BoltzTraP2 26.3.1", "known_error": "In our tests on 28 metals, its plasma frequencies missed the measured ones by 13% in the median and were mostly too high, most of all in the magnets Fe and FeSn, at 1.7 and 2.6 times the measured."}, "notes": ["BoltzTraP2 interpolated the bands from 12926 irreducible k-points. The sums over the Fermi surface are at 300 K, without spin–orbit coupling. The plasma frequency is Drude's, unscreened. All electrons are taken to have one mean free path λ, which isn't calculated. Correlations that make electrons heavier are left out."], "structure": {"cell": {"a": 4.191, "b": 5.974, "c": 12.57}, "sites": [["Rh", "4g", 0, 0.2652, 0], ["Rh", "8l", 0, 0.2418, 0.3397], ["Zn", "2b", 0, 0.5, 0.5], ["Zn", "4i", 0, 0, 0.1657], ["Zn", "4j", 0.5, 0, 0.3244], ["Si", "2c", 0.5, 0.5, 0]], "relaxed_in": "r²SCAN", "starting_structure": "a guess, made by putting other elements into another crystal's structure, and relaxing or resizing it with learned potentials"}, "values": {"plasma_frequency_eV": 5.94, "rms_fermi_velocity_1e5_m_per_s": 7.26, "resistivity_times_mean_free_path_1e-16_ohm_m2": 10.5, "lowest_plasma_frequency_eV": 5.78, "highest_plasma_frequency_eV": 6.08, "resistivity_times_mean_free_path_along_best_axis_1e-16_ohm_m2": 10.3, "resistivity_times_mean_free_path_along_worst_axis_1e-16_ohm_m2": 11.0}, "ground_state": {"method": "r²SCAN", "program": "dft", "energy_above_hull_meV_per_atom": 0, "magnetic_order": "none"}, "notes_on_the_results": {"notes": ["The plasma frequency is 6.08 eV along a, 5.95 along b and 5.78 along c, with a root mean square of 5.94. On their own k-mesh, these sums have 0.34 states per eV and atom at the Fermi level.", "The resistivity times λ is 10.3 × 10⁻¹⁶ Ω m² along a, 10.4 along b and 11.0 along c, with a harmonic mean of 10.5."]}, "run_times": {"this_property": ["r²SCAN single point with band energies, 25 runs (12 atoms, 320 k-points): from 11 s (bands at 93 k-points) to 43 s (bands at 1,175 k-points) on 16 vCPUs, summing to 11 min.", "BoltzTraP2, band interpolation and Boltzmann transport, 4 runs (12 atoms, 7 bands): from 11 s (93 irreducible k-points) to 21 s (1,513 irreducible k-points) on 4 vCPUs, summing to 56 s.", "BoltzTraP2, band interpolation and Boltzmann transport, 2 runs (12 atoms, 7 bands): 67 s (4,232 irreducible k-points) and 12 min (12,926 irreducible k-points) on 32 vCPUs.", "Together these used 9.8 vCPU-hours."]}}